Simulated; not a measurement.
{"property": "how strain changes a point defect's energies", "host": "zinc-blende CdTe", "formula": "CdTe", "defect": "a vacancy of Te paired with an interstitial H", "symbol": "v_Te–H_i", "method": "Plane-wave PAW DFT, in a supercell of 256 sites with one k-point away from Γ, Gaussian smearing of 0.01 eV and no symmetry, at 0 K and without vibrations, dispersion or spin–orbit coupling. Each charge starts from its own lowest site, structure and spin, which a search of many sites, rebonded shapes and random moves had found in r²SCAN and HSE06, without strain and with an older build. Other low shapes or spins were tried again here, and any that came lower was taken. HSE06 relaxed the atoms to 0.005 eV/Å without strain, and to 0.01 at each strain of the series. DD-r²SCAN and r²SCAN each moved the atoms again, without strain. Each method has its own lattice and elastic constants, and its cutoff's middle is 510 eV in HSE06, 570 eV in DD-r²SCAN and 570 eV in r²SCAN. DD-r²SCAN is a dielectric-dependent global hybrid on r²SCAN, whose 13.3% of exact exchange is the inverse of r²SCAN's optical permittivity. Each relaxed cell was searched for lower electronic states. A strained one starts from the unstrained structure and magnetic order, so another form may come lower under strain. Dipoles come from the stress less the perfect supercell's, averaged over the defect's own symmetry. Charged formation energies have Kumagai and Oba's correction, with r²SCAN's static permittivity and its slope in the strain. Their dipoles take the band edge's own slope, in place of the program's estimated offset.", "known_error": "Against measurements, and as a share of their mean size, HSE06 missed the volumes of 12 dopants in Si, Ge, GaAs and diamond by 20% on average, the pressure shifts of 16 levels in Si, Ge, GaAs and InP by 19%, and the traceless dipoles of 6 defects in Si and diamond by 26%, with every clear sign right. Most of those levels' shifts are largely the band's own. No other host was checked, and so no oxide or nitride.", "definitions": "Strain and stress are positive in tension. The conventional cell's a lies along x and its b in the plane of x and y, and tensors are listed as xx, yy, zz, yz, xz and xy. The elastic dipole is minus the formation energy's slope in the strain, with the atoms' chemical potentials fixed. The relaxation volume is that energy's slope in the pressure, where 1 Å³ is 6.24 meV/GPa. It's the crystal's change of volume at a fixed number of sites. An atom's listed neighbours are only its nearest, and may leave out bonds that are over about a tenth longer. So these volumes and the series leave out the new site that a vacancy's atom may take elsewhere, which its formation volume and enthalpy would include. A charged defect's values depend on where its electrons go, and have the Fermi level tied to the valence band's top unless they name the conduction band. Where a strain splits either edge, dipoles and slopes take its mean, while the series takes the highest valence state and the lowest conduction one. Under biaxial strain the crystal is a film on the named plane with a free face, and under uniaxial stress a bar along the named direction with free sides, both by linear elasticity. Slopes are for the printed orientation under each equivalent plane or direction. The series takes at each sign the one that lowers the energy most, as if the defect could turn. Each charge is oriented and turned by itself, so the difference of two charges' printed slopes needn't be a level's.", "notes": ["At the charge +3: In the search this pair lay above its separated parts at every Fermi level, so it isn't bound, and would last only while they can't move."], "host_crystal": {"space_group": "F-43m", "a_b_c_Å": {"HSE06": [6.564, 6.564, 6.564], "DD-r²SCAN": [6.542, 6.542, 6.542], "r²SCAN": [6.557, 6.557, 6.557]}, "volume_per_atom_Å3": {"HSE06": 35.35, "DD-r²SCAN": 34.99, "r²SCAN": 35.25}, "bulk_modulus_GPa": {"HSE06": 40, "DD-r²SCAN": 42, "r²SCAN": 40}, "elastic_constants_in_HSE06_GPa": {"C11": 52, "C12": 33, "C44": 20}, "band_gap_eV": {"HSE06": 1.5, "DD-r²SCAN": 1.83, "r²SCAN": 1.17}, "gap_under_pressure_meV_per_GPa": {"HSE06": 86.0, "DD-r²SCAN": 83.1, "r²SCAN": 79.6}, "dipole_to_add_per_unit_charge_for_the_conduction_band_in_HSE06_eV": [3.4, 3.4, 3.4, 0.0, 0.0, 0.0]}, "states": [{"charge": 3, "net_spin_μB": 0, "structure_in_HSE06": {"point_group_within_0.04_Å": "m", "in_words": "One H lies between the sites, with 1 Te at 1.66 Å. A site of Te, which in the perfect crystal has 4 neighbours at a mean 2.84 Å, is empty, with 4 Cd at 3.57 to 3.64 Å from its middle. The host's other largest moves are Cd by 0.82 Å, Cd by 0.76 Å, Cd by 0.76 Å and Cd by 0.76 Å.", "nearest_atoms_Å": ["H -0.94 -0.46 -0.94", "Te -2.02 0.19 -2.02", "Cd -1.07 2.73 -1.07", "Cd 3.00 2.52 3.00", "Cd 3.03 -1.62 -1.12", "Cd -1.12 -1.62 3.03", "Cd -4.42 2.54 -4.42"]}, "Bader_charges_and_volumes_in_HSE06": "H -0.19 e and 10.0 Å³; the perfect host's Cd +0.63 e and 24.9 Å³; the perfect host's Te -0.63 e and 45.7 Å³", "elastic_dipole_eV": {"HSE06": [15.4, 16.2, 15.4, -0.4, -0.5, -0.4], "DD-r²SCAN": [15.6, 16.4, 15.6, -0.2, -0.6, -0.2], "r²SCAN": [15.1, 15.8, 15.1, -0.2, -0.6, -0.2]}, "relaxation_volume_Å3": {"HSE06": 63.5, "DD-r²SCAN": 60.8, "r²SCAN": 61.0}, "relaxation_volume_with_the_Fermi_level_at_the_conduction_band_Å3": {"HSE06": 104.9, "DD-r²SCAN": 100.7, "r²SCAN": 99.3}, "slopes_of_the_formation_energy": {"meV_per_%_of_biaxial_strain": {"(0 0 1), (1 0 0)": {"HSE06": -117, "DD-r²SCAN": -111, "r²SCAN": -106}, "(0 1 0)": {"HSE06": -98, "DD-r²SCAN": -92, "r²SCAN": -89}}, "meV_per_%_of_strain_under_uniaxial_stress": {"[1 1 0], [1 0 -1], [0 1 1]": {"HSE06": -54, "DD-r²SCAN": -53, "r²SCAN": -51}, "[1 -1 0], [0 1 -1]": {"HSE06": -62, "DD-r²SCAN": -58, "r²SCAN": -55}, "[1 0 1]": {"HSE06": -44, "DD-r²SCAN": -40, "r²SCAN": -39}}}}, {"charge": 1, "net_spin_μB": 0, "structure_in_HSE06": {"point_group_within_0.04_Å": "mm2", "in_words": "One H has 2 Cd at 1.96 Å, and lies 1.12 Å from a site of Te, which in the perfect crystal has 4 neighbours at a mean 2.84 Å. The host's other largest moves are Cd by 0.71 Å, Cd by 0.71 Å, Cd by 0.47 Å and Cd by 0.47 Å.", "nearest_atoms_Å": ["H 0.00 0.00 0.00", "Cd 1.31 -0.61 -1.31", "Cd -1.31 -0.61 1.31", "Cd -2.04 3.18 -2.04", "Cd 2.04 3.18 2.04"]}, "Bader_charges_and_volumes_in_HSE06": "H -0.41 e and 14.3 Å³", "elastic_dipole_eV": {"HSE06": [-0.8, 1.9, -0.8, 0.0, 3.4, 0.0], "DD-r²SCAN": [-1.2, 1.5, -1.2, 0.0, 3.2, 0.0], "r²SCAN": [-1.2, 1.3, -1.2, 0.0, 3.1, 0.0]}, "relaxation_volume_Å3": {"HSE06": 0.5, "DD-r²SCAN": -1.1, "r²SCAN": -1.3}, "relaxation_volume_with_the_Fermi_level_at_the_conduction_band_Å3": {"HSE06": 14.2, "DD-r²SCAN": 12.3, "r²SCAN": 11.4}, "slopes_of_the_formation_energy": {"meV_per_%_of_biaxial_strain": {"(0 0 1), (1 0 0)": {"HSE06": -21, "DD-r²SCAN": -19, "r²SCAN": -17}, "(0 1 0)": {"HSE06": 39, "DD-r²SCAN": 43, "r²SCAN": 41}}, "meV_per_%_of_strain_under_uniaxial_stress": {"[1 1 0], [1 -1 0], [0 1 1], [0 1 -1]": {"HSE06": -10, "DD-r²SCAN": -9, "r²SCAN": -9}, "[1 0 -1]": {"HSE06": 54, "DD-r²SCAN": 54, "r²SCAN": 52}, "[1 0 1]": {"HSE06": -15, "DD-r²SCAN": -11, "r²SCAN": -10}}}}, {"charge": -1, "net_spin_μB": 0, "structure_in_HSE06": {"point_group_within_0.04_Å": "mm2", "in_words": "One H lies between the sites, with 2 Cd at 1.92 Å. A site of Te, which in the perfect crystal has 4 neighbours at a mean 2.84 Å, is empty, with 2 Cd at 2.20 Å and 2 Cd at 2.64 Å from its middle. The host's other largest moves are Cd by 0.93 Å, Cd by 0.92 Å, Cd by 0.48 Å and Cd by 0.48 Å.", "nearest_atoms_Å": ["H 0.00 0.74 0.00", "Cd -1.33 1.10 -1.33", "Cd 1.33 1.10 1.33", "Cd 0.98 -2.44 -0.98", "Cd -0.99 -2.44 0.99"]}, "Bader_charges_and_volumes_in_HSE06": "H -0.41 e and 11.4 Å³", "elastic_dipole_eV": {"HSE06": [-11.4, -5.7, -11.4, 0.0, -0.3, 0.0], "DD-r²SCAN": [-12.6, -6.7, -12.6, 0.0, -0.2, 0.0], "r²SCAN": [-12.5, -6.9, -12.5, 0.0, -0.1, 0.0]}, "relaxation_volume_Å3": {"HSE06": -38.4, "DD-r²SCAN": -40.7, "r²SCAN": -42.2}, "relaxation_volume_with_the_Fermi_level_at_the_conduction_band_Å3": {"HSE06": -52.1, "DD-r²SCAN": -54.0, "r²SCAN": -54.9}, "slopes_of_the_formation_energy": {"meV_per_%_of_biaxial_strain": {"(0 0 1), (1 0 0)": {"HSE06": 23, "DD-r²SCAN": 25, "r²SCAN": 26}, "(0 1 0)": {"HSE06": 154, "DD-r²SCAN": 161, "r²SCAN": 156}}, "meV_per_%_of_strain_under_uniaxial_stress": {"[1 1 0], [1 -1 0], [0 1 1], [0 1 -1]": {"HSE06": 11, "DD-r²SCAN": 12, "r²SCAN": 13}, "[1 0 -1]": {"HSE06": 74, "DD-r²SCAN": 79, "r²SCAN": 77}, "[1 0 1]": {"HSE06": 79, "DD-r²SCAN": 82, "r²SCAN": 80}}}}], "levels": [{"transition": "(+3/+1)", "notes": ["In r²SCAN it lies outside the gap."], "above_the_valence_band_eV": {"HSE06": 0.09, "DD-r²SCAN": 0.07, "r²SCAN": -0.25}, "growth_of_its_distance_from_the_valence_band_meV_per_GPa": {"HSE06": -197, "DD-r²SCAN": -193, "r²SCAN": -194}, "growth_of_its_distance_from_the_conduction_band_meV_per_GPa": {"HSE06": 283, "DD-r²SCAN": 276, "r²SCAN": 274}}, {"transition": "(+1/-1)", "above_the_valence_band_eV": {"HSE06": 1.48, "DD-r²SCAN": 1.49, "r²SCAN": 1.1}, "growth_of_its_distance_from_the_valence_band_meV_per_GPa": {"HSE06": -121, "DD-r²SCAN": -124, "r²SCAN": -127}, "growth_of_its_distance_from_the_conduction_band_meV_per_GPa": {"HSE06": 207, "DD-r²SCAN": 207, "r²SCAN": 207}}], "agreement_of_the_methods": "Each of the defect's volumes and slopes has 3 methods. Of the 25 that aren't close to zero, they differ on the sign of 1 (the volume of the charge +1), and their range is a median 8% of the largest size. They agree on the order of the charges' volumes.", "series_in_HSE06": {"hydrostatic_pressure": {"volume_change_%": [-1.5, 0.0, 1.5], "pressure_GPa": [0.61, 0.0, -0.57], "band_gap_eV": [1.553, 1.501, 1.45], "charge_+3": {"change_in_formation_energy_meV": [234, 0, -235], "the_same_at_the_conduction_band_meV": [388, 0, -389], "mean_distance_from_H_to_its_1_nearest_Te_Å": [1.658, 1.658, 1.658], "mean_distance_from_an_empty_site_of_Te_to_its_neighbours_Å": [3.569, 3.604, 3.637]}, "charge_+1": {"change_in_formation_energy_meV": [-3, 0, -6], "the_same_at_the_conduction_band_meV": [49, 0, -58], "mean_distance_from_H_to_its_2_nearest_Cd_Å": [1.945, 1.956, 1.966]}, "charge_-1": {"change_in_formation_energy_meV": [-153, 0, 132], "mean_distance_from_H_to_its_2_nearest_Cd_Å": [1.905, 1.918, 1.931], "mean_distance_from_an_empty_site_of_Te_to_its_neighbours_Å": [2.386, 2.419, 2.456]}, "(+3/+1)_above_the_valence_band_eV": [-0.026, 0.092, 0.206], "notes": ["At -1.5%, (+3/+1) lies in the valence band, so the charge +3 isn't stable in the gap there, though the supercell holds it.", "At +1.5%, (+1/-1) lies in the conduction band, so the charge -1 isn't stable in the gap there, though the supercell holds it."], "(+1/-1)_above_the_valence_band_eV": [1.405, 1.48, 1.549]}, "biaxial_strain_on_(0 0 1)_unless_another_is_named": {"strain_%": [-2.0, -1.0, 0.0, 1.0, 2.0], "stress_GPa": [-0.88, -0.43, 0.0, 0.41, 0.79], "volume_change_per_unit_strain": 0.7, "band_gap_eV": [1.487, 1.497, 1.501, 1.428, 1.357], "rise_of_the_valence_top_beyond_its_mean_slope_meV": [56, 27, 0, 48, 92], "what_spin–orbit_coupling_would_add_to_that_rise_meV": [2, 1, 0, -23, -42], "charge_+3": {"plane": ["(0 1 0)", "(0 1 0)", null, "(0 0 1)", "(0 0 1)"], "change_in_formation_energy_meV": [334, 171, 0, 22, 16], "the_same_at_the_conduction_band_meV": [291, 158, 0, -198, -417], "mean_distance_from_H_to_its_1_nearest_Te_Å": [1.658, 1.658, 1.658, 1.658, 1.657], "mean_distance_from_an_empty_site_of_Te_to_its_neighbours_Å": [3.579, 3.591, 3.604, 3.621, 3.639]}, "charge_+1": {"plane": ["(0 1 0)", "(0 1 0)", null, "(0 0 1)", "(0 0 1)"], "change_in_formation_energy_meV": [-41, -17, 0, 24, 38], "the_same_at_the_conduction_band_meV": [-55, -21, 0, -49, -107], "mean_distance_from_H_to_its_2_nearest_Cd_Å": [1.932, 1.943, 1.956, 1.958, 1.961]}, "charge_-1": {"plane": ["(0 1 0)", "(0 1 0)", null, "(0 0 1)", "(0 0 1)"], "change_in_formation_energy_meV": [-394, -188, 0, -27, -51], "mean_distance_from_H_to_its_2_nearest_Cd_Å": [1.897, 1.907, 1.918, 1.921, 1.926], "mean_distance_from_an_empty_site_of_Te_to_its_neighbours_Å": [2.404, 2.412, 2.419, 2.438, 2.459]}, "(+3/+1)_above_the_valence_band_eV": [-0.095, -0.002, 0.092, 0.093, 0.103], "notes": ["At -2% and -1%, (+3/+1) lies in the valence band, so the charge +3 isn't stable in the gap there, though the supercell holds it.", "At +1% and +2%, (+1/-1) lies in the conduction band, so the charge -1 isn't stable in the gap there, though the supercell holds it."], "(+1/-1)_above_the_valence_band_eV": [1.304, 1.395, 1.48, 1.455, 1.436]}, "uniaxial_stress_along_[1 1 0]_unless_another_is_named": {"strain_%": [-1.0, 0.0, 1.0], "stress_GPa": [-0.42, 0.0, 0.41], "volume_change_per_unit_strain": 0.35, "band_gap_eV": [1.472, 1.501, 1.465], "rise_of_the_valence_top_beyond_its_mean_slope_meV": [40, 0, 24], "what_spin–orbit_coupling_would_add_to_that_rise_meV": [-18, 0, -5], "charge_+3": {"direction": ["[1 0 1]", null, "[1 -1 0]"], "change_in_formation_energy_meV": [159, 0, 5], "the_same_at_the_conduction_band_meV": [71, 0, -104], "mean_distance_from_H_to_its_1_nearest_Te_Å": [1.658, 1.658, 1.658], "mean_distance_from_an_empty_site_of_Te_to_its_neighbours_Å": [3.599, 3.604, 3.613]}, "charge_+1": {"direction": ["[1 0 -1]", null, "[1 0 1]"], "change_in_formation_energy_meV": [-15, 0, 6], "the_same_at_the_conduction_band_meV": [-44, 0, -30], "mean_distance_from_H_to_its_2_nearest_Cd_Å": [1.946, 1.956, 1.957]}, "charge_-1": {"direction": ["[1 0 1]", null, "[1 1 0]"], "change_in_formation_energy_meV": [-121, 0, -16], "mean_distance_from_H_to_its_2_nearest_Cd_Å": [1.91, 1.918, 1.92], "mean_distance_from_an_empty_site_of_Te_to_its_neighbours_Å": [2.418, 2.419, 2.434]}, "(+3/+1)_above_the_valence_band_eV": [0.005, 0.092, 0.093], "(+1/-1)_above_the_valence_band_eV": [1.427, 1.48, 1.469], "notes": ["At +1%, (+1/-1) lies in the conduction band, so the charge -1 isn't stable in the gap there, though the supercell holds it."]}}, "run_times": ["r²SCAN relaxation and search for lower states of the perfect supercell, in the DFT code (256 atoms): 602 s on 32 vCPUs (AMD EPYC).", "r²SCAN relaxation, in the DFT code, 2 runs (256 atoms): 491 to 555 s each on 32 vCPUs (AMD EPYC 9755, Intel Xeon 6975P-C).", "HSE06 relaxation and search for lower states of the perfect supercell, in the DFT code (256 atoms): 231 s on one H200.", "HSE06 relaxation and search for lower states, in the DFT code, 3 runs (256 atoms): 277 to 288 s each on one H100.", "HSE06 relaxations and searches for lower states under strain of the perfect supercell, in the DFT code, 7 runs (256 atoms): 427 to 849 s each on one H200.", "HSE06 relaxations and searches for lower states under strain, in the DFT code, 3 runs (256 atoms): 2,132 to 2,243 s each on one H100.", "DD-r²SCAN relaxation and search for lower states of the perfect supercell, in the DFT code (256 atoms): 334 s on one H200.", "DD-r²SCAN relaxation and search for lower states, in the DFT code, 3 runs (256 atoms): 390 to 415 s each on one H100.", "r²SCAN relaxation and search for lower states, in the DFT code, 3 runs (256 atoms): 1,639 to 1,679 s each on 32 vCPUs (AMD EPYC 9755)."]}